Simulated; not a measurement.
{"material": "Fd-3m YRh₂(110) on Pnma Sr₃SiO(100)", "family": "metals on semiconductors and insulators", "design": {"substrate": "Sr3SiO", "film": "YRh2", "fit": 1}, "method": "One abrupt interface between two stoichiometric slabs in vacuum, at 0 K, with the film strained to the substrate. Indices are on the axes of each space group's standard setting. Each crystal was relaxed beforehand in r²SCAN+rVV10 in VASP. The learned potential PET-MAD ranked its faces and endings, and with D3 chose the arrangement, and but for magnetic metals and some other magnets set the film's thinning and inner displacements and each slab's far face, which DFT holds as they are. r²SCAN+rVV10 in our DFT code (PAW, 480 eV, dipole correction) relaxed up to 6 Å on each side of the interface, and the same atoms of each slab alone, for up to three pairs of endings. The values are those of the pair with the highest work of separation less the cost of its two cuts, which is the potential's less what the bare slabs gain in DFT. Band edges are those of the unstrained bulk crystals in HSE06, plus any spin–orbit shift from r²SCAN in VASP, lined up by the atoms' potentials in each slab's middle, and followed to the interface along any field there.", "check_against_measurements": {"summary": "The barriers were compared with published measurements on 249 pairs, whatever face was measured and with a pair's two barriers related by its measured gap, and were 0.45 eV off for electrons and 0.53 for holes (root mean square), with the largest misses on wide gaps. Their differences between two substrates under one metal beat predicting none, though for electrons only narrowly without the gaps of over 5 eV, but those between two metals on one substrate didn't: they were 0.44 eV off against 0.38, though 70% of those measured at 0.2 eV or more had the right sign. The works were compared with those of 62 pairs, mostly from liquid drops on ceramics or glass and then raised by 28% (the median by which the solid metals' calculated surface energies exceed their liquids' measured surface tensions), and were 0.76 J/m² too high on average, most of all on nitrides, SiC and diamond, and their differences were worse than predicting none (1.04 against 0.54 J/m²). The dipole is unchecked. Where two metals' barriers were calculated to differ by 0.65 eV or more, the measured difference was typically a third of that, so a ranking of metals is the calculation's, and may not hold in real contacts. The 25 electron barriers that were calculated at 0.6 eV or less, with 1.5 eV or more for holes, were 0.5 eV too low on average. About a fifth of the library was added after this comparison: most of its magnets, ordered alloys and semimetals, every crystal of over 24 atoms, and those with Pr, Nd or a noble gas. Eleven electron barriers with those metals, seven of them Cr's, were then 0.77 eV off, or 0.43 without Cr on BN, which was 2.2 eV too low. Three more were stopped unfinished.", "properties": {"electron barrier": {"bar": "missed, with an error in a change of substrate of 0.63 eV, against a bar of 0.40 and 1.31 for predicting no change", "least_change_taken_as_resolved": "0.65 eV"}, "hole barrier": {"bar": "missed, with an error in a change of substrate of 0.80 eV, against a bar of 0.40 and 1.71 for predicting no change", "least_change_taken_as_resolved": "0.8 eV"}}, "failed": {"a barrier's change between two metals on one substrate": "an error of 0.44 eV, against a bar of 0.40 and 0.38 for predicting no change", "work of separation": "an error in a change of 1.04 J/m², against a bar of 0.45 and 0.54 for predicting no change"}}, "known_limit": "Against measurements of liquid metals on crystals with a gap, this method's works of separation did worse than predicting no change. They are those of ideal, clean faces, and can be many times the measured ones, above all on diamond, SiC and nitrides.", "warnings": ["Nothing tests how far the two crystals would react in time, or whether this interface could be grown. Other faces, endings or oxygen contents can give very different values."], "caution": "Some of these results are doubtful; see the notes after them.", "substrate": {"formula": "Sr3SiO", "space_group": "Pnma", "lattice_lengths_A": [7.107, 10.057, 7.12], "face": "(100)", "cells_in_the_ending": 1, "outer_planes_before_relaxing": "Sr₂, Sr₂Si₂O₂ at 1.6 Å", "on_the_relaxed_bare_face": "each element's outermost atom lies at a depth of 0.0 Å for Sr, 1.3 Å for O and 1.5 Å for Si", "hse06_gap_eV": 0.68, "r2scan_rvv10_gap_without_spin_orbit_coupling_eV": 0.47, "spin_orbit_coupling_included": true, "bare_ionisation_energy_eV": 2.05, "bare_electron_affinity_eV": 1.37}, "film": {"formula": "YRh2", "space_group": "Fd-3m", "lattice_lengths_A": [7.482, 7.482, 7.482], "face": "(110)", "cells_in_the_ending": 1, "outer_planes_before_relaxing": "Rh₂, Y₂Rh₂ at 1.3 Å, Rh₂ at 2.6 Å", "on_the_relaxed_bare_face": "each element's outermost atom lies at a depth of 0.0 Å for Rh and 1.1 Å for Y", "note": "The lattice lengths are the unstrained crystal's, and the bare levels the strained film's.", "bare_work_function_eV": 4.2}, "fit": "2 cells of YRh₂(110) on 1 of Sr₃SiO(100), with [001] along [001], in 71.6 Å² and 130 atoms; the film is strained by −4.8% and −5.0% in the plane and +5.0% along its normal", "values": {"electron_barrier_eV": 0.64, "hole_barrier_eV": 0.04, "work_of_separation_J_per_m2": 2.12, "shortest_distance_across_A": 2.4, "interface_dipole_eV": 2.19}, "standard_errors": {"work_of_separation_J_per_m2": 0.05, "electron_barrier_eV": 0.2, "hole_barrier_eV": 0.2, "interface_dipole_eV": 0.21, "shortest_distance_across_A": 0.01}, "definitions": {"electron_barrier_eV": "The substrate's conduction edge less the Fermi level.", "hole_barrier_eV": "The Fermi level less the substrate's valence edge.", "work_of_separation_J_per_m2": "The energy to part the interface into two relaxed slabs, with the film still strained.", "shortest_distance_across_A": "The shortest distance between an atom of the substrate and one of the film.", "interface_dipole_eV": "How far joining raises the film's levels against the substrate's, from where a common vacuum level puts them.", "standard_errors": "Rough allowances for tied endings, a field in a slab, charge in r²SCAN's bands or a semimetal's gap on the k-mesh. They aren't statistical, and leave out the method's own error."}, "search": ["the learned potential PET-MAD, with D3's dispersion, relaxed 32 placings of 3 pairs of endings, and has a work of separation of 2.24 J/m² for this one", "Sr₃SiO ends, before relaxing and in one cell of its face, in Sr₂, Sr₂Si₂O₂ at 1.6 Å", "YRh₂ ends, before relaxing and in one cell of its face, in Rh₂, Y₂Rh₂ at 1.3 Å, Rh₂ at 2.6 Å"], "other_endings": ["in the same DFT with YRh₂ ending in Rh, Y₂Rh₂ at 1.3 Å, Rh₂ at 2.6 Å (the cut goes through a plane of Rh₂, and leaves it partly filled, with Rh), which ranks 0.05 J/m² behind: electron barrier 0.66 eV, hole barrier 0.02 eV, dipole +2.04 eV and work of separation 2.01 J/m², with a bare work function of 4.07 eV for YRh₂ and Rh–Si nearest across (its joined cell's furthest atom, of Rh, moved 0.72 Å; less sure, for charge in r²SCAN's own bands)", "in the same DFT with YRh₂ ending in Y₂Rh₂, Rh₂ at 1.3 Å, Y₂Rh₂ at 2.6 Å, which ranks 0.48 J/m² behind: electron barrier 0.50 eV, hole barrier 0.18 eV, dipole +1.94 eV and work of separation 1.64 J/m², with a bare work function of 3.81 eV for YRh₂ and Y–Si nearest across (its joined cell's furthest atom, of Sr, moved 0.66 Å; less sure, for charge in r²SCAN's own bands)", "another pair of endings ties with the first, in this ranking or in the potential's alone, so its values could have come first"], "bonding": "shortest distance across 2.40 Å (Rh–Si, the film's atom first); contacts within 1.17 times their covalent radii and 0.7 Å of both atoms' shortest: Rh–Si 2.8 per nm² at 2.40–2.48 Å, Rh–Sr 11.2 per nm² at 2.99–3.07 Å, Y–Sr 5.6 per nm² at 3.33–3.56 Å", "structure": {"cell_A": [[7.12, 0.0, 0.0], [0.0, 10.057, 0.0], [0.0, 0.0, 50.4]], "symbols": "Sr Sr Si Sr O O Sr Si Sr Sr Sr Sr Si Sr O O Sr Si Sr Sr Sr Sr Si Sr O O Sr Si Sr Sr Sr Sr Si Sr O O Sr Si Sr Sr Sr Sr Si Sr O O Sr Si Sr Sr Sr Sr Si Sr O O Sr Si Sr Sr Sr Sr Si Sr O O Sr Si Sr Sr Y Y Rh Rh Rh Rh Y Y Rh Rh Rh Rh Y Y Rh Rh Rh Rh Y Y Rh Rh Rh Rh Y Y Rh Rh Rh Rh Y Y Rh Rh Rh Rh Y Y Rh Rh Rh Rh Y Y Rh Rh Rh Rh Y Y Rh Rh Rh Rh Y Y Rh Rh Rh Rh", "substrate_atoms": 70, "positions_from_the_learned_potential_A": [[1.29, 0.06, 6.54], [1.29, 4.97, 6.54], [0.22, 7.54, 7.98], [3.93, 2.52, 7.61], [3.38, 0.05, 7.84], [3.38, 4.97, 7.83], [3.5, 7.54, 7.86], [0.12, 2.51, 8.09], [5.57, 9.89, 9.28], [5.58, 5.19, 9.28], [2.04, 0.25, 9.9], [2.04, 4.78, 9.9], [3.63, 7.54, 11.25], [6.74, 2.51, 11.38], [7.11, 0.01, 11.39], [7.11, 5.01, 11.39], [0.33, 7.54, 11.36], [3.57, 2.52, 11.55], [5.16, 9.77, 12.97], [5.16, 5.32, 12.97], [1.6, 0.29, 13.32], [1.6, 4.74, 13.32], [7.1, 7.54, 14.81], [3.96, 2.51, 14.88], [3.56, 0.0, 14.92], [3.56, 5.03, 14.92], [3.16, 7.54, 14.97], [0.02, 2.51, 15.04], [5.52, 9.77, 16.52], [5.52, 5.32, 16.52], [1.96, 0.29, 16.88], [1.96, 4.74, 16.88], [3.58, 7.54, 18.36], [6.72, 2.51, 18.43], [0.0, 0.0, 18.48], [0.0, 5.03, 18.48], [0.4, 7.54, 18.52], [3.54, 2.51, 18.59], [5.16, 9.77, 20.08], [5.16, 5.32, 20.08], [1.6, 0.29, 20.43], [1.6, 4.74, 20.43], [7.1, 7.54, 21.91], [3.96, 2.51, 21.99], [3.56, 0.0, 22.03], [3.56, 5.03, 22.03], [3.16, 7.54, 22.07], [0.02, 2.51, 22.15], [5.52, 9.77, 23.63], [5.52, 5.32, 23.63], [1.96, 0.29, 23.98], [1.96, 4.74, 23.98], [3.56, 7.54, 25.37], [6.83, 2.51, 25.65], [7.11, 10.04, 25.58], [7.11, 5.04, 25.58], [0.36, 7.54, 25.67], [3.56, 2.51, 25.63], [5.01, 9.85, 27.01], [5.0, 5.23, 27.01], [1.59, 0.14, 27.69], [1.59, 4.88, 27.69], [0.07, 7.54, 28.88], [3.6, 2.51, 29.44], [3.61, 10.03, 29.08], [3.61, 5.05, 29.08], [3.28, 7.54, 29.5], [0.01, 2.51, 28.98], [5.82, 9.98, 30.14], [5.83, 5.1, 30.14], [2.62, 2.5, 43.79], [0.48, 5.02, 43.79], [5.12, 6.28, 43.86], [5.1, 3.76, 43.85], [3.39, 5.03, 42.49], [6.84, 2.51, 42.49], [6.03, 5.02, 41.03], [4.19, 2.51, 41.03], [1.56, 3.76, 41.18], [1.54, 6.27, 41.18], [6.92, 2.51, 39.72], [3.3, 5.03, 39.71], [2.47, 2.52, 38.33], [0.63, 5.03, 38.33], [5.11, 6.28, 38.33], [5.11, 3.77, 38.33], [3.33, 5.03, 36.94], [6.89, 2.52, 36.94], [6.01, 5.03, 35.55], [4.18, 2.51, 35.53], [1.55, 3.76, 35.54], [1.55, 6.28, 35.56], [6.85, 2.52, 34.19], [3.33, 5.03, 34.13], [2.5, 2.52, 32.77], [0.6, 5.04, 32.85], [5.11, 6.31, 32.74], [5.11, 3.77, 32.73], [3.05, 5.03, 31.43], [7.09, 2.52, 31.33], [2.62, 7.53, 43.79], [0.48, 10.05, 43.79], [5.12, 1.25, 43.86], [5.1, 8.79, 43.85], [3.39, 10.06, 42.49], [6.84, 7.54, 42.49], [6.03, 10.05, 41.03], [4.19, 7.54, 41.03], [1.56, 8.78, 41.18], [1.54, 1.24, 41.18], [6.92, 7.54, 39.72], [3.3, 0.0, 39.71], [2.47, 7.54, 38.33], [0.63, 0.0, 38.33], [5.11, 1.26, 38.33], [5.11, 8.8, 38.33], [3.33, 0.0, 36.94], [6.89, 7.55, 36.94], [6.01, 0.0, 35.55], [4.19, 7.55, 35.55], [1.56, 8.79, 35.55], [1.54, 1.25, 35.55], [6.86, 7.54, 34.19], [3.33, 0.01, 34.13], [2.5, 7.55, 32.83], [0.6, 0.0, 32.85], [5.11, 1.27, 32.72], [5.11, 8.79, 32.76], [3.04, 0.0, 31.43], [0.06, 7.54, 31.31]], "relaxed_positions_A": [[1.29, 0.06, 6.54], [1.29, 4.97, 6.54], [0.22, 7.54, 7.98], [3.93, 2.52, 7.61], [3.38, 0.05, 7.84], [3.38, 4.97, 7.83], [3.5, 7.54, 7.86], [0.12, 2.51, 8.09], [5.57, 9.89, 9.28], [5.58, 5.19, 9.28], [2.04, 0.25, 9.9], [2.04, 4.78, 9.9], [3.63, 7.54, 11.25], [6.74, 2.51, 11.38], [7.11, 0.01, 11.39], [7.11, 5.01, 11.39], [0.33, 7.54, 11.36], [3.57, 2.52, 11.55], [5.16, 9.77, 12.97], [5.16, 5.32, 12.97], [1.6, 0.29, 13.32], [1.6, 4.74, 13.32], [7.1, 7.54, 14.81], [3.96, 2.51, 14.88], [3.56, 0.0, 14.92], [3.56, 5.03, 14.92], [3.16, 7.54, 14.97], [0.02, 2.51, 15.04], [5.52, 9.77, 16.52], [5.52, 5.32, 16.52], [1.96, 0.29, 16.88], [1.96, 4.74, 16.88], [3.58, 7.54, 18.36], [6.72, 2.51, 18.43], [0.0, 0.0, 18.48], [0.0, 5.03, 18.48], [0.4, 7.54, 18.52], [3.54, 2.51, 18.59], [5.16, 9.77, 20.08], [5.16, 5.32, 20.08], [1.6, 0.29, 20.43], [1.6, 4.74, 20.43], [7.1, 7.54, 21.91], [3.96, 2.51, 21.99], [3.56, 0.0, 22.03], [3.56, 5.03, 22.03], [3.16, 7.54, 22.07], [0.02, 2.51, 22.15], [5.52, 9.77, 23.63], [5.52, 5.32, 23.63], [1.96, 0.29, 23.98], [1.96, 4.74, 23.98], [3.56, 7.54, 25.42], [6.85, 2.51, 25.65], [7.12, 10.04, 25.58], [7.12, 5.04, 25.58], [0.35, 7.54, 25.64], [3.54, 2.51, 25.69], [5.01, 9.87, 27.01], [5.01, 5.21, 27.01], [1.6, 0.12, 27.66], [1.6, 4.91, 27.66], [0.06, 7.54, 28.95], [3.51, 2.51, 29.41], [3.63, 10.03, 29.05], [3.63, 5.06, 29.05], [3.27, 7.54, 29.46], [0.03, 2.51, 29.03], [5.8, 10.01, 30.15], [5.8, 5.08, 30.15], [2.63, 2.5, 43.85], [0.49, 5.02, 43.85], [5.13, 6.28, 43.92], [5.11, 3.76, 43.91], [3.4, 5.03, 42.55], [6.84, 2.51, 42.55], [6.04, 5.02, 41.09], [4.2, 2.51, 41.09], [1.57, 3.76, 41.24], [1.55, 6.27, 41.24], [6.93, 2.51, 39.78], [3.31, 5.03, 39.77], [2.48, 2.52, 38.39], [0.63, 5.03, 38.39], [5.12, 6.28, 38.39], [5.12, 3.77, 38.39], [3.34, 5.03, 37.0], [6.9, 2.52, 37.0], [6.02, 5.03, 35.59], [4.2, 2.52, 35.57], [1.55, 3.77, 35.61], [1.55, 6.28, 35.62], [6.86, 2.51, 34.25], [3.34, 5.03, 34.23], [2.52, 2.52, 32.82], [0.62, 5.03, 32.86], [5.12, 6.29, 32.8], [5.12, 3.77, 32.78], [3.07, 5.03, 31.52], [7.07, 2.51, 31.43], [2.63, 7.53, 43.85], [0.49, 10.05, 43.85], [5.13, 1.25, 43.92], [5.11, 8.79, 43.91], [3.4, 10.06, 42.55], [6.84, 7.54, 42.55], [6.04, 10.05, 41.09], [4.2, 7.54, 41.09], [1.57, 8.78, 41.24], [1.55, 1.24, 41.24], [6.93, 7.54, 39.78], [3.31, 0.0, 39.77], [2.48, 7.54, 38.39], [0.63, 0.0, 38.39], [5.12, 1.26, 38.39], [5.12, 8.8, 38.39], [3.34, -0.0, 37.0], [6.9, 7.55, 37.0], [6.02, 0.0, 35.59], [4.2, 7.54, 35.59], [1.55, 8.8, 35.62], [1.55, 1.26, 35.61], [6.86, 7.54, 34.26], [3.34, 0.0, 34.23], [2.52, 7.54, 32.86], [0.62, -0.0, 32.86], [5.12, 1.26, 32.78], [5.12, 8.8, 32.8], [3.07, -0.0, 31.52], [-0.01, 7.54, 31.42]], "largest_force_eV_per_A": 0.031}, "notes_on_the_results": {"warnings": ["The Fermi level has reached r²SCAN's own valence band, whose carriers hold it back, so the barriers are less sure. The edges are read just behind the relaxed atoms."]}, "run_times": ["structure search with the learned potential PET-MAD and D3 (130 atoms): 236 s on 16 vCPUs (AMD EPYC).", "r²SCAN+rVV10 potentials and edges of a bulk crystal in our DFT code (20 atoms): 8 s on 16 vCPUs (AMD EPYC).", "HSE06 band edges of a bulk crystal in our DFT code (20 atoms): 11 s on 60 vCPUs (AMD EPYC).", "r²SCAN+rVV10 relaxation of a slab in our DFT code (130 atoms): 1,701 s on 16 vCPUs (AMD EPYC).", "r²SCAN+rVV10 single point of a slab in our DFT code (130 atoms): 1,026 s on 60 vCPUs (Intel Xeon).", "r²SCAN+rVV10 relaxation of a slab in our DFT code, 6 runs (60 to 130 atoms): 46 to 854 s each on 16 vCPUs (AMD EPYC, Intel Xeon).", "r²SCAN+rVV10 single point of a slab in our DFT code, 4 runs (60 to 70 atoms): 87 to 135 s each on 16 vCPUs (AMD EPYC, Intel Xeon).", "r²SCAN+rVV10 single point of a slab in our DFT code, 2 runs (130 atoms): 296 to 318 s each on 60 vCPUs (Intel Xeon)."]}